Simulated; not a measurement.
{"formula": "La2Ni7Ga12", "space_group": "P-6", "property": "plasma frequency and Fermi velocity", "method": {"name": "r²SCAN", "program": "The DFT code and BoltzTraP2 26.3.1", "known_error": "In our tests on 28 metals, its plasma frequencies missed the measured ones by 13% in the median and were mostly too high, most of all in the magnets Fe and FeSn, at 1.7 and 2.6 times the measured."}, "notes": ["BoltzTraP2 interpolated the bands from 81 irreducible k-points. The sums over the Fermi surface are at 300 K, without spin–orbit coupling. The plasma frequency is Drude's, unscreened. All electrons are taken to have one mean free path λ, which isn't calculated. Correlations that make electrons heavier are left out."], "values": {"plasma_frequency_eV": 3.16, "rms_fermi_velocity_1e5_m_per_s": 4.69, "resistivity_times_mean_free_path_1e-16_ohm_m2": 24.0, "lowest_plasma_frequency_eV": 1.91, "highest_plasma_frequency_eV": 4.76, "resistivity_times_mean_free_path_along_best_axis_1e-16_ohm_m2": 11.1, "resistivity_times_mean_free_path_along_worst_axis_1e-16_ohm_m2": 57.8}, "structure": {"cell": {"a": 9.555, "c": 4.06}, "sites": [["La", "1a", 0, 0, 0], ["La", "1d", "1/3", "2/3", 0.5], ["Ni", "1e", "2/3", "1/3", 0], ["Ni", "3j", 0.0116, 0.4519, 0], ["Ni", "3k", 0.2518, 0.2466, 0.5], ["Ga", "3j", 0.1493, 0.7591, 0], ["Ga", "3j", 0.3789, 0.2107, 0], ["Ga", "3k", 0.0159, 0.2764, 0.5], ["Ga", "3k", 0.5468, 0.4192, 0.5]], "relaxed_in": "r²SCAN", "starting_structure": "a guess, made by putting other elements into a known structure and scaling its cell"}, "ground_state": {"method": "r²SCAN", "program": "dft", "energy_above_hull_meV_per_atom": 57, "magnetic_order": "none"}, "notes_on_the_results": {"notes": ["The plasma frequency is 1.91 eV in the ab plane and 4.76 along c, with a root mean square of 3.16. On their own k-mesh, these sums have 0.27 states per eV and atom at the Fermi level.", "The resistivity times λ is 57.8 × 10⁻¹⁶ Ω m² in the ab plane and 11.1 along c, with a harmonic mean of 24.0."]}, "run_times": {"this_property": ["r²SCAN single point with band energies, 3 runs (21 atoms, 160 k-points): from 23 s (bands at 35 k-points) to 1.9 min (bands at 320 k-points) on 16 vCPUs (Intel Xeon), summing to 2.7 min.", "BoltzTraP2, band interpolation and Boltzmann transport, 2 runs (21 atoms, 10 bands): 3 s (35 irreducible k-points) and 3 s (81 irreducible k-points) on 4 vCPUs (AMD EPYC).", "Together these used 44 vCPU-minutes."]}}